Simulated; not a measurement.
{"property": "segregation of a dopant, solute or vacancy to a planar fault", "host": "Pt", "host_structure": "fcc", "fault": "top of the slip by 1/6[1 1 -2] on (1 1 1)", "guest": "Bi on a site of Pt", "series": ["Guests on sites of Pt at the top of the slip by 1/6[1 1 -2] on (1 1 1) in fcc Pt"], "definition": "A segregation energy is that of the cell with the guest at a site, less that with it at the reference, 10.3 Å from the fault's middle. A negative one means that the fault binds the guest. The crystal has slipped by 0.88 of the vector, where its energy is highest, so a negative one lowers the barrier to slip.", "method": "r²SCAN, with plane waves and PAW, in a fixed periodic cell of 120 sites, in which the faults lie 23 Å apart and the guest 9.7 Å from its images. The learned potential PET-MAD, which knows no charge, relaxed 15 starts, with the guest or its neighbours pushed off each site. r²SCAN relaxed every atom, from each ideal site, keeping each start's symmetry, with each atomic plane's centre held sideways. The plane waves faded out smoothly about a cutoff of 570 eV, with Gaussian smearing of 0.2 eV, and energies are taken to zero width. It was relaxed on 4×4×1 k-points, and its energy is on 7×7×2. The DFT code's search for lower electronic states ran on each final structure, on the coarser mesh, and included magnetic ones. PBEsol and RPBE repeated the main sites as single points on r²SCAN's structures, at 330 and 330 eV. The structures were scaled by 0.994 for PBEsol and 1.013 for RPBE, which brings the pure host to that functional's own volume. There is no spin–orbit coupling, and no vibration or temperature. Neighbours are listed out to 3.40 Å, or to 1.22 times the nearest one's distance if that is more.", "known_errors": "These segregation energies haven't been checked against measurements. Wider or longer cells, or denser k-meshes, moved the energies of ten substitutional solutes in nonmagnetic elemental metals by 0.005 eV (5%) on average, and at most by 0.02. Larger cells weren't tried in compounds. A search with three times the starts and no symmetry changed one of 13 cases drawn at random, none of them an interstitial, by over 0.01 eV. That was Ni in TiN, by 0.06, which can leave its site in several directions. A metal's expansion is an estimate, corrected by the finer mesh's stress and a guessed stiffness, and can differ by 0.05 Å from its relaxed structure's.", "segregation_energy_on_the_site_nearest_the_fault's_middle_eV": {"r2SCAN": -0.356, "PBEsol": -0.35, "RPBE": -0.332}, "agreement": "The methods agree on the sign. They span 0.024, or 7% of their mean size.", "sites": [{"height_ang": -1.17, "segregation_energy_eV": {"r2SCAN": -0.356, "PBEsol": -0.35, "RPBE": -0.332}, "r2SCAN": {"without_the_guest": {"neighbours_ang": "8 Pt at 2.787, 3 Pt at 2.806, 1 Pt at 2.950", "bader_charge_e": -0.01}, "neighbours_ang": "3 Pt at 2.830, 2 Pt at 2.836, 1 Pt at 2.839, 1 Pt at 2.855, 1 Pt at 2.860, 1 Pt at 2.886, 2 Pt at 2.895, 1 Pt at 2.976", "move_off_the_site_ang": 0.06, "bader_charge_e": 1.05, "segregation_on_the_coarser_mesh_eV": -0.345}}, {"height_ang": -3.47, "segregation_energy_eV": {"r2SCAN": -0.177, "PBEsol": -0.168, "RPBE": -0.164}, "r2SCAN": {"without_the_guest": {"neighbours_ang": "3 Pt at 2.782, 6 Pt at 2.787, 3 Pt at 2.806", "bader_charge_e": 0.01}, "neighbours_ang": "2 Pt at 2.824, 4 Pt at 2.832, 2 Pt at 2.840, 1 Pt at 2.848, 2 Pt at 2.885, 1 Pt at 2.889", "move_off_the_site_ang": 0.08, "bader_charge_e": 1.08, "segregation_on_the_coarser_mesh_eV": -0.159}}, {"height_ang": -5.74, "segregation_energy_eV": {"r2SCAN": 0.015}, "r2SCAN": {"without_the_guest": {"neighbours_ang": "6 Pt at 2.784, 6 Pt at 2.787", "bader_charge_e": 0.0}, "neighbours_ang": "6 Pt at 2.826, 3 Pt at 2.836, 3 Pt at 2.850", "move_off_the_site_ang": 0.01, "bader_charge_e": 1.08, "segregation_on_the_coarser_mesh_eV": 0.015}}, {"height_ang": -8.01, "segregation_energy_eV": {"r2SCAN": 0.023}, "r2SCAN": {"without_the_guest": {"neighbours_ang": "12 Pt at 2.786", "bader_charge_e": 0.0}, "neighbours_ang": "6 Pt at 2.827, 4 Pt at 2.844, 2 Pt at 2.849", "move_off_the_site_ang": 0.01, "bader_charge_e": 1.08, "segregation_on_the_coarser_mesh_eV": 0.015}}, {"height_ang": -10.29, "role": "the reference", "stands_at_eV": 0.0, "r2SCAN": {"without_the_guest": {"neighbours_ang": "12 Pt at 2.787", "bader_charge_e": 0.0}, "neighbours_ang": "6 Pt at 2.828, 6 Pt at 2.848", "move_off_the_site_ang": 0.0, "bader_charge_e": 1.07}}], "change_in_the_fault's_energy_for_each_percent_of_those_sites_mJ_per_m2": {"about": "It's an estimate for dilute guests spread at random, with no segregation. One part sums the energies on the 6 atomic planes of Pt nearest the fault, and is uncertain by about 3.3, from the reference alone. The other is from the fault's own stress, as each per cent changes the lattice by +0.18%, taken as alike along all axes.", "r2SCAN": -16.8, "its_parts": {"from_the_sites": -24.7, "from_the_lattice": 7.9}}, "relaxation_volume_at_the_reference_from_the_cell's_pressure_r2SCAN_ang3": 8.3, "clean_fault_r2SCAN": {"energy_mJ_per_m2": 338, "expansion_along_the_normal_ang": 0.09, "volume_for_each_site_ang3": 15.37}, "perfect_crystal_r2SCAN": {"space_group": "Fm-3m (225)", "unstrained_cell_to_which_the_indices_refer": {"a_ang": 3.942, "b_ang": 3.942, "c_ang": 3.942, "alpha": 90.0, "beta": 90.0, "gamma": 90.0}, "bulk_modulus_at_fixed_shape_and_sites_GPa": 271}, "structures_r2SCAN": {"about": "The atoms are those nearest the guest, in Å from it, with z along the fault's normal.", "cell_ang": [[8.361, -4.827, 0.0], [0.0, 9.655, 0.0], [-0.167, 1.513, 22.847]], "at_a_height_of_-1.17_ang": ["Bi 0.000 0.000 0.000", "Pt -1.395 2.460 -0.045", "Pt 1.434 -2.440 -0.049", "Pt 1.285 -0.923 2.349", "Pt -0.156 1.574 2.352", "Pt -1.420 -2.455 -0.054", "Pt -2.838 -0.006 -0.054", "Pt 1.435 2.468 -0.059", "Pt 2.860 0.007 -0.062", "Pt -1.401 -0.811 -2.389", "Pt 0.014 1.634 -2.387", "Pt 1.426 -0.809 -2.388", "Pt -1.593 -0.923 2.338", "Pt 2.606 1.503 2.285", "Pt -2.765 1.610 -2.360", "Pt 0.012 -3.203 -2.360", "Pt 2.791 1.610 -2.364", "Pt -2.915 1.503 2.290", "Pt -0.154 -3.279 2.290", "Pt -0.156 -0.092 4.612", "Pt 1.235 3.962 2.295", "Pt 4.048 -0.914 2.294", "Pt -4.163 2.420 -0.062", "Pt -4.170 -2.411 -0.065", "Pt 0.017 -4.817 -0.060", "Pt -1.546 3.960 2.300", "Pt 2.659 -3.321 2.299", "Pt -2.784 -3.216 -2.374", "Pt -1.377 4.035 -2.371", "Pt 2.808 -3.213 -2.372"], "at_the_reference": ["Bi 0.000 0.000 0.000", "Pt 1.413 2.448 0.004", "Pt 2.827 -0.001 0.002", "Pt -2.827 -0.001 0.003", "Pt -1.414 2.448 0.004", "Pt 1.414 -2.450 0.002", "Pt -1.414 -2.450 0.002", "Pt 0.000 1.638 -2.327", "Pt 1.419 -0.820 -2.328", "Pt -1.420 -0.819 -2.328", "Pt 1.417 0.817 2.332", "Pt -0.001 -1.639 2.331", "Pt -1.418 0.817 2.332", "Pt 2.784 1.608 -2.286", "Pt -2.785 1.607 -2.285", "Pt 0.000 -3.217 -2.286", "Pt 2.785 -1.608 2.290", "Pt -2.785 -1.608 2.289", "Pt 0.000 3.216 2.291", "Pt 4.180 2.413 0.002", "Pt 0.000 4.827 0.004", "Pt -4.180 2.414 0.002", "Pt 4.188 -0.809 -2.291", "Pt -2.794 -3.223 -2.291", "Pt -1.394 4.031 -2.292", "Pt 2.794 -3.223 -2.291", "Pt 2.793 3.223 2.295", "Pt -4.187 0.809 2.295", "Pt -2.793 3.223 2.295", "Pt 1.395 -4.031 2.296"]}, "run_times": ["r²SCAN relaxation of the perfect crystal, in the DFT code (1 atoms): 16 s on 8 vCPUs (AMD EPYC).", "r²SCAN single points of the perfect crystal, in the DFT code (10 atoms): 279 s on 8 vCPUs (AMD EPYC).", "r²SCAN relaxations and single points along a slip, in the DFT code, 2 runs (10 atoms): 552 to 7,448 s each on 16 vCPUs (Intel Xeon, Intel Xeon 6975P-C).", "a search of a guest's sites and forms on the learned potential PET-MAD (120 atoms): 49 s on 16 vCPUs (Intel Xeon).", "r²SCAN runs of the wide cell without a guest, in the DFT code, 2 runs (120 atoms): 430 to 2,115 s each on 16 vCPUs (AMD EPYC, Intel Xeon 6975P-C).", "r²SCAN relaxation and single point of a guest at one site, in the DFT code, 2 runs (120 atoms): 1,656 to 2,941 s each on 32 vCPUs (AMD EPYC, Intel Xeon).", "r²SCAN relaxation and single point of a guest at one site, in the DFT code, 3 runs (120 atoms): 91 to 94 s each on one H100.", "PBEsol search for the perfect crystal's volume, in the DFT code (1 atoms): 5 s on 8 vCPUs (AMD EPYC).", "PBEsol single points on r²SCAN's structures, in the DFT code, 3 runs (120 atoms): 1,127 to 1,245 s each on 16 vCPUs (AMD EPYC 9755, Intel Xeon Platinum 8488C).", "RPBE search for the perfect crystal's volume, in the DFT code (1 atoms): 5 s on 8 vCPUs (AMD EPYC).", "RPBE single points on r²SCAN's structures, in the DFT code, 3 runs (120 atoms): 1,064 to 1,214 s each on 16 vCPUs (AMD EPYC 9755, Intel Xeon 6975P-C)."]}